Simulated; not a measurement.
{"series": "Thermal ALD from MoF5 and Si3H8", "what_changes": "the film or its face", "about": "These values are gathered from the members' own records, and the series may have further members that aren't given here. A pair of members is compared in the methods that have both. The methods disagree on it if two put it in opposite orders, each by more than any stated margin, and it's otherwise too close to tell if one is within that margin. Signs are counted likewise. A percentage is null where the mean size is within the margin. Agreement between methods doesn't show that they're right.", "quantities": [{"quantity": "the lowest temperature at which the film grows, limited or not, in K", "methods_and_checks": ["Our own mean-field simulations of thermal ALD on one face of the film, every 25 °C from 50 to 650 °C, with rate constants from plane-wave DFT: rev-vdW-DF2's structures and vibrations, and each functional's single points. The model has only the film's own surface and buries free carbon only where a quantity says so, so it can miss the decomposition that ends a real window. It assumes that by-products never return, so that an uphill cycle can run, that a dose of Si or B limits itself, and that just one layer of a compound film can react in a cycle, and mixes freely. It also assumes that H and a co-reactant's own species don't crowd the precursor's, though in DFT's layers they do. Many windows rest on that, so a note gives rev-vdW-DF2's value with shared crowding where it differs. Each cycle has its own list of steps, whose choice can change a carbon-bearing precursor's growth hundreds of times, and decide whether there is any. A full layer can jam, since a step's products need their whole size in it, which can give a false lack of growth. Growth can be very sensitive to those sizes: making one residue 7% smaller cut one cycle's a hundredfold, and giving fragments that differ only in H their own sizes, in place of one, moved some onsets by over 200 K, in several functionals alike. Growth counts as the film's where it's near its composition, the precursor doesn't go on depositing with its residues, and no one foreign solid stays favoured, with over one atom a nm² of its foreign elements on the face, through all the doses (in unlimited growth, the precursor's) of the last cycle, or of most of the last ones where they swing. One usually is after some dose, so a real film may be impure. Growth doesn't count as self-limited where a longer dose of the precursor, or of a co-reactant with Al or Zn, was found to raise the deposit steeply, to several layers. All four functionals put every checked deposition from a halide, a carbonyl or RuO4 too far uphill, by about half of its enthalpy's mean size, so a lack of growth, or etching, may be false even where they agree. This model missed our pass mark against published processes (70% of each outcome right, and temperatures within 50 K, better than guessing their median and 75% in order). So did an earlier version, whose cases guided its changes. It ran at its own doses, on flat faces, and is fitted to no case, but wasn't built blind to any. Growth counted, self-limited or not, at any temperature that the paper tried, unless one foreign solid stayed favoured. The figures are rev-vdW-DF2's. Its new cases are too few for a pass. Of 6 processes that grew the metal, it grew it in 3, but all of those are just old cases with one more dose. In 6 that grew an oxide or a nitride, it grew no metal, but nothing else either. For 7 precursors, its temperatures of decomposition were a mean 219 K from the published ones (42% of the absolute temperature; +162 K with its sign), or 120 K (23%; +40 K) if their carbon can become graphite, against 85 K for guessing their median. Many of the published ones are only upper bounds, and one is disputed. On the old cases, which are no test of the changes, it grew the metal in 19 of the 24 that did (RPBE in 4, and rev-vdW-DF2 in 2 if every adsorbate crowds every other), and wrongly in 3 of the 11 that didn't. It was off by 78 K (16%; +58 K) in 18 lowest reported temperatures of growth, against 47 K for guessing, and by 267 K (50%; +255 K) in 8 of decomposition, or 126 K (24%; +37 K) with graphite, against 86 K. Temperatures outside 50 to 650 °C count as those ends, and without graphite 9 of the 15 precursors didn't decompose below 650 °C. Most of the processes that grew the metal burn the ligands of Ru, Rh or Ir, and none confirms the model's growth from a chloride, or of a silicide or an aluminide. The model also missed our pass mark on published processes for Co, Cu, Ni, Pt, W and four nitrides, with no silicide or aluminide among them. They were listed beforehand, but the model was then changed after runs on closely related cycles, and a few weren't calculated. In rev-vdW-DF2 it grew the metal in 13 of 15 that did (7 if every adsorbate crowds every other, and 4 in RPBE), though two of those were only a Cu precursor's own decomposition. The count stayed at 13 until more of nitrogen's steps were added, which made it 14, but that came after these results had been seen, so the gain is no test. It grew the metal in just 2 of 12 more that had been set aside as poorer tests. It grew a conducting nitride in 2 of 10 that did, and only from 450 °C. Of 28 that gave an oxide, another nitride or nothing, it wrongly grew the conductor in 11 (4 with that crowding), and nothing in 14. With O₂ or O₃ as the only co-reactant, all 12 processes of Co, Cu, Ni and W really gave oxides, but it gave the metal in 7. It was off by a mean 122 K (23% of the absolute temperature; +89 K with its sign) in 11 lowest reported temperatures of growth, most of all on the nitrides, against 79 K for guessing their median. In 11 temperatures of decomposition, many only bounds and none on Cu or Ni, it was off by 264 K (51%; +264 K), or 135 K (26%; +84 K) with graphite, against 66 K. Those figures count as 650 °C the 2 that didn't grow below that, and the 7 that didn't decompose (1 with graphite)."], "members": [{"member": "Mo₃Si(110)", "note": "None up to 923 K in rev-vdW-DF2, r²SCAN+rVV10, optB88-vdW and RPBE. That rate is an upper bound, and the pressure can be several powers of ten off, so any etching, onset or end of growth there is unsure. In rev-vdW-DF2 at 175 to 400 °C a dose converts or removes nearly all of the main solid in the one layer within reach, so with a deeper reach it might go on. Near or below the simulated amounts of F*, DFT's layers rebuild the face or react, so their saturation is unsure, and a real face may go on reacting."}, {"member": "Mo₅Si₃(110)", "note": "None up to 923 K in rev-vdW-DF2, r²SCAN+rVV10, optB88-vdW and RPBE. Any metal from the precursor by itself grows at this compound face's rates, though it would soon cover the face, so such growth may be false. That rate is an upper bound, and the pressure can be several powers of ten off, so any etching, onset or end of growth there is unsure. Growth counts as self-limited at 300 to 650 °C in r²SCAN+rVV10, though it's unlimited at a lower temperature. Only thresholds tell the two apart, so it may still rise in step with the dose. Near or below the simulated amounts of F*, DFT's layers rebuild the face or react, so their saturation is unsure, and a real face may go on reacting."}, {"member": "hexagonal MoSi₂(10-11)", "note": "None up to 923 K in RPBE. With shared crowding, 623 K. That rate is an upper bound, and the pressure can be several powers of ten off, so any etching, onset or end of growth there is unsure. In rev-vdW-DF2 at 125 to 400 °C a dose converts or removes nearly all of the main solid in the one layer within reach, so with a deeper reach it might go on. Near or below the simulated amounts of F*, DFT's layers rebuild the face or react, so their saturation is unsure, and a real face may go on reacting.", "r²SCAN+rVV10": 423.0}, {"member": "tetragonal MoSi₂(110)", "note": "Any metal from the precursor by itself grows at this compound face's rates, though it would soon cover the face, so such growth may be false. That rate is an upper bound, and the pressure can be several powers of ten off, so any etching, onset or end of growth there is unsure. In rev-vdW-DF2 at 175 to 400 °C a dose converts or removes nearly all of the main solid in the one layer within reach, so with a deeper reach it might go on.", "rev-vdW-DF2": 373.0, "r²SCAN+rVV10": 423.0, "RPBE": 398.0}, {"member": "tetragonal MoSi₂(112)", "note": "None up to 923 K in RPBE. With shared crowding, none. Any metal from the precursor by itself grows at this compound face's rates, though it would soon cover the face, so such growth may be false. That rate is an upper bound, and the pressure can be several powers of ten off, so any etching, onset or end of growth there is unsure. Only thresholds tell the two apart, so it may still rise in step with the dose. Such swings need the model's uniform layer, and may not be real. In rev-vdW-DF2 at 400 °C a dose converts or removes nearly all of the main solid in the one layer within reach, so with a deeper reach it might go on. Near or below the simulated amounts of F* and Si*, DFT's layers rebuild the face or react, so their saturation is unsure, and a real face may go on reacting.", "rev-vdW-DF2": 573.0, "r²SCAN+rVV10": 548.0, "optB88-vdW": 548.0}]}, {"quantity": "the lowest temperature at which the precursor by itself goes on depositing its metal, or a carbide, nitride, oxide or phosphide of it, in K", "methods_and_checks": ["Our own mean-field simulations of thermal ALD on one face of the film, every 25 °C from 50 to 650 °C, with rate constants from plane-wave DFT: rev-vdW-DF2's structures and vibrations, and each functional's single points. The model has only the film's own surface and buries free carbon only where a quantity says so, so it can miss the decomposition that ends a real window. It assumes that by-products never return, so that an uphill cycle can run, that a dose of Si or B limits itself, and that just one layer of a compound film can react in a cycle, and mixes freely. It also assumes that H and a co-reactant's own species don't crowd the precursor's, though in DFT's layers they do. Many windows rest on that, so a note gives rev-vdW-DF2's value with shared crowding where it differs. Each cycle has its own list of steps, whose choice can change a carbon-bearing precursor's growth hundreds of times, and decide whether there is any. A full layer can jam, since a step's products need their whole size in it, which can give a false lack of growth. Growth can be very sensitive to those sizes: making one residue 7% smaller cut one cycle's a hundredfold, and giving fragments that differ only in H their own sizes, in place of one, moved some onsets by over 200 K, in several functionals alike. Growth counts as the film's where it's near its composition, the precursor doesn't go on depositing with its residues, and no one foreign solid stays favoured, with over one atom a nm² of its foreign elements on the face, through all the doses (in unlimited growth, the precursor's) of the last cycle, or of most of the last ones where they swing. One usually is after some dose, so a real film may be impure. Growth doesn't count as self-limited where a longer dose of the precursor, or of a co-reactant with Al or Zn, was found to raise the deposit steeply, to several layers. All four functionals put every checked deposition from a halide, a carbonyl or RuO4 too far uphill, by about half of its enthalpy's mean size, so a lack of growth, or etching, may be false even where they agree. This model missed our pass mark against published processes (70% of each outcome right, and temperatures within 50 K, better than guessing their median and 75% in order). So did an earlier version, whose cases guided its changes. It ran at its own doses, on flat faces, and is fitted to no case, but wasn't built blind to any. Growth counted, self-limited or not, at any temperature that the paper tried, unless one foreign solid stayed favoured. The figures are rev-vdW-DF2's. Its new cases are too few for a pass. Of 6 processes that grew the metal, it grew it in 3, but all of those are just old cases with one more dose. In 6 that grew an oxide or a nitride, it grew no metal, but nothing else either. For 7 precursors, its temperatures of decomposition were a mean 219 K from the published ones (42% of the absolute temperature; +162 K with its sign), or 120 K (23%; +40 K) if their carbon can become graphite, against 85 K for guessing their median. Many of the published ones are only upper bounds, and one is disputed. On the old cases, which are no test of the changes, it grew the metal in 19 of the 24 that did (RPBE in 4, and rev-vdW-DF2 in 2 if every adsorbate crowds every other), and wrongly in 3 of the 11 that didn't. It was off by 78 K (16%; +58 K) in 18 lowest reported temperatures of growth, against 47 K for guessing, and by 267 K (50%; +255 K) in 8 of decomposition, or 126 K (24%; +37 K) with graphite, against 86 K. Temperatures outside 50 to 650 °C count as those ends, and without graphite 9 of the 15 precursors didn't decompose below 650 °C. Most of the processes that grew the metal burn the ligands of Ru, Rh or Ir, and none confirms the model's growth from a chloride, or of a silicide or an aluminide. The model also missed our pass mark on published processes for Co, Cu, Ni, Pt, W and four nitrides, with no silicide or aluminide among them. They were listed beforehand, but the model was then changed after runs on closely related cycles, and a few weren't calculated. In rev-vdW-DF2 it grew the metal in 13 of 15 that did (7 if every adsorbate crowds every other, and 4 in RPBE), though two of those were only a Cu precursor's own decomposition. The count stayed at 13 until more of nitrogen's steps were added, which made it 14, but that came after these results had been seen, so the gain is no test. It grew the metal in just 2 of 12 more that had been set aside as poorer tests. It grew a conducting nitride in 2 of 10 that did, and only from 450 °C. Of 28 that gave an oxide, another nitride or nothing, it wrongly grew the conductor in 11 (4 with that crowding), and nothing in 14. With O₂ or O₃ as the only co-reactant, all 12 processes of Co, Cu, Ni and W really gave oxides, but it gave the metal in 7. It was off by a mean 122 K (23% of the absolute temperature; +89 K with its sign) in 11 lowest reported temperatures of growth, most of all on the nitrides, against 79 K for guessing their median. In 11 temperatures of decomposition, many only bounds and none on Cu or Ni, it was off by 264 K (51%; +264 K), or 135 K (26%; +84 K) with graphite, against 66 K. Those figures count as 650 °C the 2 that didn't grow below that, and the 7 that didn't decompose (1 with graphite)."], "members": [{"member": "Mo₃Si(110)", "note": "None up to 923 K in rev-vdW-DF2, r²SCAN+rVV10, optB88-vdW and RPBE. That rate is an upper bound, and the pressure can be several powers of ten off, so any etching, onset or end of growth there is unsure. Near or below the simulated amounts of F*, DFT's layers rebuild the face or react, so their saturation is unsure, and a real face may go on reacting."}, {"member": "Mo₅Si₃(110)", "note": "None up to 923 K in rev-vdW-DF2, optB88-vdW and RPBE. Any metal from the precursor by itself grows at this compound face's rates, though it would soon cover the face, so such growth may be false. That rate is an upper bound, and the pressure can be several powers of ten off, so any etching, onset or end of growth there is unsure. Near or below the simulated amounts of F*, DFT's layers rebuild the face or react, so their saturation is unsure, and a real face may go on reacting.", "r²SCAN+rVV10": 523.0}, {"member": "hexagonal MoSi₂(10-11)", "note": "None up to 923 K in rev-vdW-DF2, r²SCAN+rVV10, optB88-vdW and RPBE. That rate is an upper bound, and the pressure can be several powers of ten off, so any etching, onset or end of growth there is unsure. Near or below the simulated amounts of F*, DFT's layers rebuild the face or react, so their saturation is unsure, and a real face may go on reacting."}, {"member": "tetragonal MoSi₂(110)", "note": "None up to 923 K in r²SCAN+rVV10 and RPBE. Any metal from the precursor by itself grows at this compound face's rates, though it would soon cover the face, so such growth may be false. That rate is an upper bound, and the pressure can be several powers of ten off, so any etching, onset or end of growth there is unsure.", "rev-vdW-DF2": 698.0, "optB88-vdW": 698.0}, {"member": "tetragonal MoSi₂(112)", "note": "None up to 923 K in RPBE. Perhaps lower in rev-vdW-DF2 and optB88-vdW. Any metal from the precursor by itself grows at this compound face's rates, though it would soon cover the face, so such growth may be false. That rate is an upper bound, and the pressure can be several powers of ten off, so any etching, onset or end of growth there is unsure. Near or below the simulated amounts of F*, DFT's layers rebuild the face or react, so their saturation is unsure, and a real face may go on reacting.", "rev-vdW-DF2": 323.0, "r²SCAN+rVV10": 398.0, "optB88-vdW": 323.0}]}, {"quantity": "the width of the film's window of self-limited growth up to 400 °C, in K (25 for each temperature in it)", "methods_and_checks": ["Our own mean-field simulations of thermal ALD on one face of the film, every 25 °C from 50 to 650 °C, with rate constants from plane-wave DFT: rev-vdW-DF2's structures and vibrations, and each functional's single points. The model has only the film's own surface and buries free carbon only where a quantity says so, so it can miss the decomposition that ends a real window. It assumes that by-products never return, so that an uphill cycle can run, that a dose of Si or B limits itself, and that just one layer of a compound film can react in a cycle, and mixes freely. It also assumes that H and a co-reactant's own species don't crowd the precursor's, though in DFT's layers they do. Many windows rest on that, so a note gives rev-vdW-DF2's value with shared crowding where it differs. Each cycle has its own list of steps, whose choice can change a carbon-bearing precursor's growth hundreds of times, and decide whether there is any. A full layer can jam, since a step's products need their whole size in it, which can give a false lack of growth. Growth can be very sensitive to those sizes: making one residue 7% smaller cut one cycle's a hundredfold, and giving fragments that differ only in H their own sizes, in place of one, moved some onsets by over 200 K, in several functionals alike. Growth counts as the film's where it's near its composition, the precursor doesn't go on depositing with its residues, and no one foreign solid stays favoured, with over one atom a nm² of its foreign elements on the face, through all the doses (in unlimited growth, the precursor's) of the last cycle, or of most of the last ones where they swing. One usually is after some dose, so a real film may be impure. Growth doesn't count as self-limited where a longer dose of the precursor, or of a co-reactant with Al or Zn, was found to raise the deposit steeply, to several layers. All four functionals put every checked deposition from a halide, a carbonyl or RuO4 too far uphill, by about half of its enthalpy's mean size, so a lack of growth, or etching, may be false even where they agree. This model missed our pass mark against published processes (70% of each outcome right, and temperatures within 50 K, better than guessing their median and 75% in order). So did an earlier version, whose cases guided its changes. It ran at its own doses, on flat faces, and is fitted to no case, but wasn't built blind to any. Growth counted, self-limited or not, at any temperature that the paper tried, unless one foreign solid stayed favoured. The figures are rev-vdW-DF2's. Its new cases are too few for a pass. Of 6 processes that grew the metal, it grew it in 3, but all of those are just old cases with one more dose. In 6 that grew an oxide or a nitride, it grew no metal, but nothing else either. For 7 precursors, its temperatures of decomposition were a mean 219 K from the published ones (42% of the absolute temperature; +162 K with its sign), or 120 K (23%; +40 K) if their carbon can become graphite, against 85 K for guessing their median. Many of the published ones are only upper bounds, and one is disputed. On the old cases, which are no test of the changes, it grew the metal in 19 of the 24 that did (RPBE in 4, and rev-vdW-DF2 in 2 if every adsorbate crowds every other), and wrongly in 3 of the 11 that didn't. It was off by 78 K (16%; +58 K) in 18 lowest reported temperatures of growth, against 47 K for guessing, and by 267 K (50%; +255 K) in 8 of decomposition, or 126 K (24%; +37 K) with graphite, against 86 K. Temperatures outside 50 to 650 °C count as those ends, and without graphite 9 of the 15 precursors didn't decompose below 650 °C. Most of the processes that grew the metal burn the ligands of Ru, Rh or Ir, and none confirms the model's growth from a chloride, or of a silicide or an aluminide. The model also missed our pass mark on published processes for Co, Cu, Ni, Pt, W and four nitrides, with no silicide or aluminide among them. They were listed beforehand, but the model was then changed after runs on closely related cycles, and a few weren't calculated. In rev-vdW-DF2 it grew the metal in 13 of 15 that did (7 if every adsorbate crowds every other, and 4 in RPBE), though two of those were only a Cu precursor's own decomposition. The count stayed at 13 until more of nitrogen's steps were added, which made it 14, but that came after these results had been seen, so the gain is no test. It grew the metal in just 2 of 12 more that had been set aside as poorer tests. It grew a conducting nitride in 2 of 10 that did, and only from 450 °C. Of 28 that gave an oxide, another nitride or nothing, it wrongly grew the conductor in 11 (4 with that crowding), and nothing in 14. With O₂ or O₃ as the only co-reactant, all 12 processes of Co, Cu, Ni and W really gave oxides, but it gave the metal in 7. It was off by a mean 122 K (23% of the absolute temperature; +89 K with its sign) in 11 lowest reported temperatures of growth, most of all on the nitrides, against 79 K for guessing their median. In 11 temperatures of decomposition, many only bounds and none on Cu or Ni, it was off by 264 K (51%; +264 K), or 135 K (26%; +84 K) with graphite, against 66 K. Those figures count as 650 °C the 2 that didn't grow below that, and the 7 that didn't decompose (1 with graphite)."], "members": [{"member": "Mo₃Si(110)", "note": "That rate is an upper bound, and the pressure can be several powers of ten off, so any etching, onset or end of growth there is unsure. In rev-vdW-DF2 at 175 to 400 °C a dose converts or removes nearly all of the main solid in the one layer within reach, so with a deeper reach it might go on. Near or below the simulated amounts of F*, DFT's layers rebuild the face or react, so their saturation is unsure, and a real face may go on reacting.", "rev-vdW-DF2": 0.0, "r²SCAN+rVV10": 0.0, "optB88-vdW": 0.0, "RPBE": 0.0}, {"member": "Mo₅Si₃(110)", "note": "Any metal from the precursor by itself grows at this compound face's rates, though it would soon cover the face, so such growth may be false. That rate is an upper bound, and the pressure can be several powers of ten off, so any etching, onset or end of growth there is unsure. Growth counts as self-limited at 300 to 650 °C in r²SCAN+rVV10, though it's unlimited at a lower temperature. Only thresholds tell the two apart, so it may still rise in step with the dose. Near or below the simulated amounts of F*, DFT's layers rebuild the face or react, so their saturation is unsure, and a real face may go on reacting.", "rev-vdW-DF2": 0.0, "r²SCAN+rVV10": 0.0, "optB88-vdW": 0.0, "RPBE": 0.0}, {"member": "hexagonal MoSi₂(10-11)", "note": "With shared crowding, 75 K. That rate is an upper bound, and the pressure can be several powers of ten off, so any etching, onset or end of growth there is unsure. In rev-vdW-DF2 at 125 to 400 °C a dose converts or removes nearly all of the main solid in the one layer within reach, so with a deeper reach it might go on. Near or below the simulated amounts of F*, DFT's layers rebuild the face or react, so their saturation is unsure, and a real face may go on reacting.", "RPBE": 0.0}, {"member": "tetragonal MoSi₂(110)", "note": "Any metal from the precursor by itself grows at this compound face's rates, though it would soon cover the face, so such growth may be false. That rate is an upper bound, and the pressure can be several powers of ten off, so any etching, onset or end of growth there is unsure. In rev-vdW-DF2 at 175 to 400 °C a dose converts or removes nearly all of the main solid in the one layer within reach, so with a deeper reach it might go on.", "RPBE": 175.0}, {"member": "tetragonal MoSi₂(112)", "note": "Any metal from the precursor by itself grows at this compound face's rates, though it would soon cover the face, so such growth may be false. That rate is an upper bound, and the pressure can be several powers of ten off, so any etching, onset or end of growth there is unsure. Only thresholds tell the two apart, so it may still rise in step with the dose. Such swings need the model's uniform layer, and may not be real. In rev-vdW-DF2 at 400 °C a dose converts or removes nearly all of the main solid in the one layer within reach, so with a deeper reach it might go on. Near or below the simulated amounts of F* and Si*, DFT's layers rebuild the face or react, so their saturation is unsure, and a real face may go on reacting.", "rev-vdW-DF2": 0.0, "RPBE": 0.0}]}]}